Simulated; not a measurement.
{"formula": "Ba4ZnIr3O12", "space_group": "R-3m", "property": "plasma frequency and Fermi velocity", "method": {"name": "r²SCAN", "program": "The DFT code and BoltzTraP2 26.3.1", "known_error": "In our tests on 28 metals, its plasma frequencies missed the measured ones by 13% in the median and were mostly too high, most of all in the magnets Fe and FeSn, at 1.7 and 2.6 times the measured."}, "notes": ["BoltzTraP2 interpolated the bands from 213 irreducible k-points. The sums over the Fermi surface are at 300 K, without spin–orbit coupling. The plasma frequency is Drude's, unscreened. All electrons are taken to have one mean free path λ, which isn't calculated. Correlations that make electrons heavier are left out.", "These are the figures of the magnetic order that is given, and can change much with that order.", "The remaining notes are on the crystal's structure and ground state.", "Without a U, r²SCAN can turn an insulating oxide or halide with moments into a metal.", "The magnetic orders were compared without spin–orbit coupling, which is strong on Ir, and can change which is lowest.", "r²SCAN can give a metal moments that are too large, or that the real one lacks, and can choose the wrong order."], "caution": "The crystal's structure or ground state is in some doubt; see the notes after the results.", "values": {"plasma_frequency_eV": 0.7, "rms_fermi_velocity_1e5_m_per_s": 0.61, "resistivity_times_mean_free_path_1e-16_ohm_m2": 66.6, "lowest_plasma_frequency_eV": 0.54, "highest_plasma_frequency_eV": 0.76, "resistivity_times_mean_free_path_along_best_axis_1e-16_ohm_m2": 57.1, "resistivity_times_mean_free_path_along_worst_axis_1e-16_ohm_m2": 99.3}, "structure": {"cell": {"a": 5.776, "c": 28.892}, "sites": [["Ba", "6c", 0, 0, 0.1235], ["Ba", "6c", 0, 0, 0.291], ["Zn", "3a", 0, 0, 0], ["Ir", "3b", 0, 0, 0.5], ["Ir", "6c", 0, 0, 0.4114], ["O", "18h", 0.1568, 0.8432, 0.456], ["O", "18h", 0.1619, 0.8381, 0.6254]], "relaxed_in": "r²SCAN", "starting_structure": "a guess, made by putting other elements into another crystal's structure, and relaxing or resizing it with learned potentials"}, "ground_state": {"method": "r²SCAN", "program": "dft", "energy_above_hull_meV_per_atom": 2, "magnetic_order": "antiferromagnetic"}, "notes_on_the_results": {"notes": ["The plasma frequency is 0.76 eV in the ab plane and 0.54 along c, with a root mean square of 0.70. On their own k-mesh, these sums have 0.70 states per eV and atom at the Fermi level.", "The resistivity times λ is 57.1 × 10⁻¹⁶ Ω m² in the ab plane and 99.3 along c, with a harmonic mean of 66.6.", "The remaining notes are on the crystal's structure and ground state.", "The Ir ions lie on a symmetry axis and, by a rough count from the net moment, may have their d level partly filled. Uniform strains that split it led to no clearly lower state, but no run started from a Jahn–Teller distortion that alternates from ion to ion. So r²SCAN could have missed a gap that needs such a distortion, or an order of the orbitals or charges."]}, "run_times": {"this_property": ["r²SCAN single point with band energies, 5 runs (20 atoms, 392 k-points, spin-polarised): from 42 s (bands at 213 k-points) to 3.5 min (bands at 320 k-points) on 16 vCPUs, summing to 8.4 min.", "BoltzTraP2, band interpolation and Boltzmann transport, 3 runs (20 atoms, 8 bands): from 3 s (98 irreducible k-points) to 4 s (213 irreducible k-points) on 4 vCPUs (AMD EPYC), summing to 11 s.", "Together these used 2.2 vCPU-hours."]}}